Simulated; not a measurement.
{"series": "Local modes of N_O–Si_Ga(0) across hosts", "what_changes": "the host", "about": "These values are gathered from the members' own records, and the series may have further members that aren't given here. A pair of members is compared in the methods that have both. The methods disagree on it if two put it in opposite orders, each by more than any stated margin, and it's otherwise too close to tell if one is within that margin. Signs are counted likewise. A percentage is null where the mean size is within the margin. Agreement between methods doesn't show that they're right.", "quantities": [{"quantity": "the harmonic wavenumber of the highest local vibrational mode of the defect's light atoms and their neighbours, in cm⁻¹", "methods_and_checks": ["Plane-wave PAW DFT in VASP, by finite displacements, in cells of 64 to 224 sites. Each method relaxes the defect itself, on one fixed lattice. A mode counts as local only outside the host's phonon bands, so a defect with none may still vibrate faster than one whose mode lies in a gap between them. Another method's value is for the mode that is highest in r²SCAN, though it may not be that method's own highest. It's r²SCAN's value times their ratio, which may be from a smaller cell or fewer k-points. A small v is a vacancy. For modes of heavier atoms, r²SCAN passed a check against 45 measured lines in semiconductors, with none in an oxide. It found no mode for one. Its harmonic values of the rest were 2.0% off on average and 9% at worst, and its changes between defects in one host were 8% off, with the right sign in 269 of the 270 that were over 3%. HSE06 was about 2% off, and PBEsol and RPBE 3 to 4% too low."], "members": [{"member": "crystalline InGaZnO₄, with Ga and Zn ordered in rows", "note": "In r²SCAN it lies 31% above the host's phonon bands. The light atom with the largest share is N (66%), which is nearest to Si at 1.70 Å and Ga at 1.94 Å.", "r²SCAN": 914.0, "HSE06": 916.0, "PBEsol": 886.0, "RPBE": 915.0}, {"member": "β-Ga₂O₃", "note": "In r²SCAN it lies 15% above the host's phonon bands. The light atom with the largest share is N (67%), which is nearest to Si at 1.71 Å and Ga at 1.98 Å.", "r²SCAN": 932.0, "HSE06": 933.0, "PBEsol": 906.0, "RPBE": 928.0}], "agreement": {"margin": 10.0, "all methods": {"on_each_member's_sign": {"agree": 2, "disagree": 0}, "on_each_pair's_order": {"agree": 1, "disagree": 0}}, "HSE06 against r²SCAN": {"on_each_member's_sign": {"agree": 2, "disagree": 0}, "on_each_pair's_order": {"agree": 1, "disagree": 0}, "mean_difference": 1.5, "mean_absolute_difference_as_percent_of_the_mean_size": 0.2, "mean_absolute_difference_in_changes_between_members_as_percent_of_their_mean_size": 5.6}, "PBEsol against r²SCAN": {"on_each_member's_sign": {"agree": 2, "disagree": 0}, "on_each_pair's_order": {"agree": 1, "disagree": 0}, "mean_difference": -27.0, "mean_absolute_difference_as_percent_of_the_mean_size": 2.9, "mean_absolute_difference_in_changes_between_members_as_percent_of_their_mean_size": 11.1}, "RPBE against r²SCAN": {"on_each_member's_sign": {"agree": 2, "disagree": 0}, "on_each_pair's_order": {"agree": 1, "disagree": 0}, "mean_difference": -1.5, "mean_absolute_difference_as_percent_of_the_mean_size": 0.3, "mean_absolute_difference_in_changes_between_members_as_percent_of_their_mean_size": 27.8}}}]}